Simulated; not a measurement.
{"formula": "Ba6Sc2Al4O15", "space_group": "P2/c", "property": "elastic stiffness", "method": {"name": "r²SCAN, from the stresses under strains of about 1% with the atoms relaxed, at 0 K", "program": "dft", "known_error": "In our tests of r²SCAN on semiconductors and insulators without moments, the bulk modulus was typically 6% from the measured one (167 crystals), and the shear modulus 4%, mostly too high (57)."}, "notes": ["The constants are the independent ones, in Voigt's notation, with x along a and y in the plane of a and b.", "The first three moduli are a polycrystal's, as Hill's means of Reuss's and Voigt's bounds, and they give the sound speeds and the Debye temperature. The hydrostatic bulk modulus is a single crystal's, in the limit of zero pressure. The minimum conductivity is Cahill's estimate of what vibrations alone would carry in the same solid fully disordered, at high temperature, and isn't the crystal's.", "An elastically stable crystal can still have unstable vibrations.", "The remaining notes are on the crystal's structure and ground state.", "The gap in r²SCAN is typically 20 to 30% too narrow, by our tests."], "values": {"bulk_modulus_GPa": 107, "shear_modulus_GPa": 63.3, "young_modulus_GPa": 159, "poisson_ratio": 0.25, "elastically_stable": true, "elastic_constants_GPa": {"C11": 142, "C12": 59.9, "C13": 82.3, "C22": 230, "C23": 66.1, "C33": 185, "C44": 65.8, "C55": 75.9, "C66": 70.0, "C15": 6.0, "C25": 0.4, "C35": -5.5, "C46": 5.3}, "density_g_per_cm3": 5.19, "hydrostatic_bulk_modulus_GPa": 105, "bulk_modulus_bounds_GPa": [105, 108], "shear_modulus_bounds_GPa": [61.0, 65.6], "universal_anisotropy_index": 0.41, "bulk_over_shear_modulus": 1.69, "young_moduli_along_x_y_z_GPa": [99.9, 198, 131], "linear_compressibilities_along_x_y_z_per_TPa": [4.58, 2.43, 2.49], "longitudinal_sound_speed_km_per_s": 6.07, "transverse_sound_speed_km_per_s": 3.49, "mean_sound_speed_km_per_s": 3.88, "debye_temperature_K": 469, "minimum_lattice_thermal_conductivity_W_per_m_K": 1.2}, "structure": {"cell": {"a": 7.756, "b": 5.769, "c": 18.067, "beta": 92.02}, "sites": [["Ba", "2e", 0, 0.2347, 0.25], ["Ba", "2f", 0.5, 0.1926, 0.25], ["Ba", "4g", 0.0276, 0.2475, 0.5884], ["Ba", "4g", 0.4987, 0.2533, 0.5806], ["Sc", "4g", 0.2515, 0.2496, 0.4114], ["Al", "4g", 0.2226, 0.2581, 0.7715], ["Al", "4g", 0.2492, 0.2485, 0.0535], ["O", "2e", 0, 0.7205, 0.25], ["O", "4g", 0.0563, 0.2597, 0.1037], ["O", "4g", 0.2366, 0.0038, 0.4965], ["O", "4g", 0.238, 0.4933, 0.9923], ["O", "4g", 0.2444, 0.023, 0.8347], ["O", "4g", 0.2658, 0.4843, 0.3213], ["O", "4g", 0.3174, 0.1839, 0.6902], ["O", "4g", 0.4674, 0.251, 0.0889]], "relaxed_in": "r²SCAN", "starting_structure": "a guess, made by putting other elements into another crystal's structure, and relaxing or resizing it with learned potentials"}, "ground_state": {"method": "r²SCAN", "program": "dft", "energy_above_hull_meV_per_atom": 0, "magnetic_order": "none"}, "run_times": {"this_property": ["r²SCAN relaxation in a fixed cell for the elastic constants, 9 runs (54 atoms, 24 k-points): from 19 s (5 steps) to 65 s (6 steps) on 16 vCPUs, summing to 6.0 min."]}}